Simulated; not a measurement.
{"series": "Diffusion of Al in place of Si, with one Si vacancy, along interfaces of CoSi2 (fluorite)", "what_changes": "the liner or cap", "about": "These values are gathered from the members' own records, and the series may have further members that aren't given here. A pair of members is compared in the methods that have both. The methods disagree on it if two put it in opposite orders, each by more than any stated margin, and it's otherwise too close to tell if one is within that margin. Signs are counted likewise. A percentage is null where the mean size is within the margin. Agreement between methods doesn't show that they're right.", "quantities": [{"quantity": "migration barrier in the easiest direction, in eV", "methods_and_checks": ["r²SCAN forms and saddles in the DFT code, from a learned potential's search, with the other methods as single points on those structures, scaled to their own lattices. They're at 0 K, with one defect in a small periodic cell. Each migration barrier counts from the lowest state in its own cell, so an interface that binds the mover can have a higher one than the crystal and still carry more. A migration barrier leaves out the cost of forming the defect. Antisites weren't sought beside a guest, while one of the host's own defects stands for any small group that was found with that atom less or more. Guests weren't tried inside the liner or cap. This sort missed its lab check, of activation energies along wires' interfaces. Differences between liners or caps were off by 0.39 eV, or 128% of their measured size. Real liners and caps are often amorphous, and ours are crystals. "], "members": [{"member": "coincidence interface of Si-terminated CoSi2(111) with Ta-terminated WC-type TaN(0001)", "r²SCAN": 2.71, "PBEsol": 2.44, "RPBE": 2.25}, {"member": "coincidence interface of Si-terminated CoSi2(111) with β-Si3N4(0001)", "note": "This cell is only 7.5 Å wide, so its energies depend on the coverage. ", "r²SCAN": 2.63, "PBEsol": 2.58, "RPBE": 2.27}], "agreement": {"margin": 0.05, "all methods": {"on_each_member's_sign": {"agree": 2, "disagree": 0}, "on_each_pair's_order": {"agree": 0, "disagree": 1}}, "PBEsol against r²SCAN": {"on_each_member's_sign": {"agree": 2, "disagree": 0}, "on_each_pair's_order": {"agree": 0, "disagree": 1}, "mean_difference": -0.16, "mean_absolute_difference_as_percent_of_the_mean_size": 6.0, "mean_absolute_difference_in_changes_between_members_as_percent_of_their_mean_size": 275.0}, "RPBE against r²SCAN": {"on_each_member's_sign": {"agree": 2, "disagree": 0}, "on_each_pair's_order": {"agree": 0, "disagree": 0, "too_close_to_tell": 1}, "mean_difference": -0.41, "mean_absolute_difference_as_percent_of_the_mean_size": 15.4, "mean_absolute_difference_in_changes_between_members_as_percent_of_their_mean_size": 125.0}}}, {"quantity": "segregation energy of the lowest state, in eV (negative where it's bound)", "methods_and_checks": ["r²SCAN forms and saddles in the DFT code, from a learned potential's search, with the other methods as single points on those structures, scaled to their own lattices. They're at 0 K, with one defect in a small periodic cell. Each migration barrier counts from the lowest state in its own cell, so an interface that binds the mover can have a higher one than the crystal and still carry more. A migration barrier leaves out the cost of forming the defect. Antisites weren't sought beside a guest, while one of the host's own defects stands for any small group that was found with that atom less or more. Guests weren't tried inside the liner or cap. This sort missed its lab check, of activation energies along wires' interfaces. Differences between liners or caps were off by 0.39 eV, or 128% of their measured size. Real liners and caps are often amorphous, and ours are crystals. "], "members": [{"member": "coincidence interface of Si-terminated CoSi2(111) with Ta-terminated WC-type TaN(0001)", "note": "For Al in place of Si, with one Si vacancy, in the perfect crystal: the final single point at its highest point in any direction is magnetic, which lowers it by 0.07 eV in r²SCAN, and it wasn't relaxed in that state.", "r²SCAN": -1.87, "PBEsol": -1.85, "RPBE": -1.55}, {"member": "coincidence interface of Si-terminated CoSi2(111) with β-Si3N4(0001)", "note": "For Al in place of Si, with one Si vacancy, in the perfect crystal: the final single point at its highest point in any direction is magnetic, which lowers it by 0.07 eV in r²SCAN, and it wasn't relaxed in that state. This cell is only 7.5 Å wide, so its energies depend on the coverage. ", "r²SCAN": -0.87, "PBEsol": -0.81, "RPBE": -0.67}], "agreement": {"margin": 0.05, "all methods": {"on_each_member's_sign": {"agree": 2, "disagree": 0}, "on_each_pair's_order": {"agree": 1, "disagree": 0}}, "PBEsol against r²SCAN": {"on_each_member's_sign": {"agree": 2, "disagree": 0}, "on_each_pair's_order": {"agree": 1, "disagree": 0}, "mean_difference": 0.04, "mean_absolute_difference_as_percent_of_the_mean_size": 2.9, "mean_absolute_difference_in_changes_between_members_as_percent_of_their_mean_size": 4.0}, "RPBE against r²SCAN": {"on_each_member's_sign": {"agree": 2, "disagree": 0}, "on_each_pair's_order": {"agree": 1, "disagree": 0}, "mean_difference": 0.26, "mean_absolute_difference_as_percent_of_the_mean_size": 19.0, "mean_absolute_difference_in_changes_between_members_as_percent_of_their_mean_size": 12.0}}}, {"quantity": "migration barrier in the easiest direction less the perfect crystal's, in eV", "methods_and_checks": ["r²SCAN forms and saddles in the DFT code, from a learned potential's search, with the other methods as single points on those structures, scaled to their own lattices. They're at 0 K, with one defect in a small periodic cell. Each migration barrier counts from the lowest state in its own cell, so an interface that binds the mover can have a higher one than the crystal and still carry more. A migration barrier leaves out the cost of forming the defect. Antisites weren't sought beside a guest, while one of the host's own defects stands for any small group that was found with that atom less or more. Guests weren't tried inside the liner or cap. This sort missed its lab check, of activation energies along wires' interfaces. Differences between liners or caps were off by 0.39 eV, or 128% of their measured size. Real liners and caps are often amorphous, and ours are crystals. "], "members": [{"member": "coincidence interface of Si-terminated CoSi2(111) with Ta-terminated WC-type TaN(0001)", "note": "For Al in place of Si, with one Si vacancy, in the perfect crystal: the final single point at its highest point in any direction is magnetic, which lowers it by 0.07 eV in r²SCAN, and it wasn't relaxed in that state.", "r²SCAN": 0.93, "PBEsol": 0.7, "RPBE": 0.63}, {"member": "coincidence interface of Si-terminated CoSi2(111) with β-Si3N4(0001)", "note": "For Al in place of Si, with one Si vacancy, in the perfect crystal: the final single point at its highest point in any direction is magnetic, which lowers it by 0.07 eV in r²SCAN, and it wasn't relaxed in that state. This cell is only 7.5 Å wide, so its energies depend on the coverage. ", "r²SCAN": 0.85, "PBEsol": 0.85, "RPBE": 0.64}], "agreement": {"margin": 0.05, "all methods": {"on_each_member's_sign": {"agree": 2, "disagree": 0}, "on_each_pair's_order": {"agree": 0, "disagree": 1}}, "PBEsol against r²SCAN": {"on_each_member's_sign": {"agree": 2, "disagree": 0}, "on_each_pair's_order": {"agree": 0, "disagree": 1}, "mean_difference": -0.115, "mean_absolute_difference_as_percent_of_the_mean_size": 12.9, "mean_absolute_difference_in_changes_between_members_as_percent_of_their_mean_size": 287.5}, "RPBE against r²SCAN": {"on_each_member's_sign": {"agree": 2, "disagree": 0}, "on_each_pair's_order": {"agree": 0, "disagree": 0, "too_close_to_tell": 1}, "mean_difference": -0.255, "mean_absolute_difference_as_percent_of_the_mean_size": 28.7, "mean_absolute_difference_in_changes_between_members_as_percent_of_their_mean_size": 112.5}}}, {"quantity": "activation energy of that mover's dilute flux in the easiest direction less the perfect crystal's, in eV (with the segregation energy counted)", "methods_and_checks": ["r²SCAN forms and saddles in the DFT code, from a learned potential's search, with the other methods as single points on those structures, scaled to their own lattices. They're at 0 K, with one defect in a small periodic cell. Each migration barrier counts from the lowest state in its own cell, so an interface that binds the mover can have a higher one than the crystal and still carry more. A migration barrier leaves out the cost of forming the defect. Antisites weren't sought beside a guest, while one of the host's own defects stands for any small group that was found with that atom less or more. Guests weren't tried inside the liner or cap. This sort missed its lab check, of activation energies along wires' interfaces. Differences between liners or caps were off by 0.39 eV, or 128% of their measured size. Real liners and caps are often amorphous, and ours are crystals. "], "members": [{"member": "coincidence interface of Si-terminated CoSi2(111) with Ta-terminated WC-type TaN(0001)", "note": "For Al in place of Si, with one Si vacancy, in the perfect crystal: the final single point at its highest point in any direction is magnetic, which lowers it by 0.07 eV in r²SCAN, and it wasn't relaxed in that state.", "r²SCAN": -0.94, "PBEsol": -1.14, "RPBE": -0.92}, {"member": "coincidence interface of Si-terminated CoSi2(111) with β-Si3N4(0001)", "note": "For Al in place of Si, with one Si vacancy, in the perfect crystal: the final single point at its highest point in any direction is magnetic, which lowers it by 0.07 eV in r²SCAN, and it wasn't relaxed in that state. This cell is only 7.5 Å wide, so its energies depend on the coverage. ", "r²SCAN": -0.02, "PBEsol": 0.03, "RPBE": -0.03}], "agreement": {"margin": 0.05, "all methods": {"on_each_member's_sign": {"agree": 1, "disagree": 0, "too_close_to_tell": 1}, "on_each_pair's_order": {"agree": 1, "disagree": 0}}, "PBEsol against r²SCAN": {"on_each_member's_sign": {"agree": 1, "disagree": 0, "too_close_to_tell": 1}, "on_each_pair's_order": {"agree": 1, "disagree": 0}, "mean_difference": -0.075, "mean_absolute_difference_as_percent_of_the_mean_size": 26.0, "mean_absolute_difference_in_changes_between_members_as_percent_of_their_mean_size": 27.2}, "RPBE against r²SCAN": {"on_each_member's_sign": {"agree": 1, "disagree": 0, "too_close_to_tell": 1}, "on_each_pair's_order": {"agree": 1, "disagree": 0}, "mean_difference": 0.005, "mean_absolute_difference_as_percent_of_the_mean_size": 3.1, "mean_absolute_difference_in_changes_between_members_as_percent_of_their_mean_size": 3.3}}}]}